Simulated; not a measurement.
{"formula": "Ti6RuSi2", "space_group": "P-62m", "property": "plasma frequency and Fermi velocity", "method": {"name": "r²SCAN", "program": "The DFT code and BoltzTraP2 26.3.1", "known_error": "In our tests on 28 metals, its plasma frequencies missed the measured ones by 13% in the median and were mostly too high, most of all in the magnets Fe and FeSn, at 1.7 and 2.6 times the measured."}, "notes": ["BoltzTraP2 interpolated the bands from 1001 irreducible k-points. The sums over the Fermi surface are at 300 K, without spin–orbit coupling. The plasma frequency is Drude's, unscreened. All electrons are taken to have one mean free path λ, which isn't calculated. Correlations that make electrons heavier are left out.", "These are the figures of the magnetic order that is given, and can change much with that order."], "caution": "The crystal's structure or ground state is in some doubt; see the notes after the results.", "values": {"plasma_frequency_eV": 2.78, "rms_fermi_velocity_1e5_m_per_s": 2.19, "resistivity_times_mean_free_path_1e-16_ohm_m2": 15.5, "lowest_plasma_frequency_eV": 1.81, "highest_plasma_frequency_eV": 4.08, "resistivity_times_mean_free_path_along_best_axis_1e-16_ohm_m2": 7.98, "resistivity_times_mean_free_path_along_worst_axis_1e-16_ohm_m2": 29.4}, "structure": {"cell": {"a": 7.25, "c": 3.097}, "sites": [["Ti", "3f", 0.4054, 0, 0], ["Ti", "3g", 0.7321, 0, 0.5], ["Ru", "1a", 0, 0, 0], ["Si", "2d", "1/3", "2/3", 0.5]], "relaxed_in": "r²SCAN", "starting_structure": "a guess, made by putting other elements into a structure that a learned potential had relaxed, and scaling its cell"}, "ground_state": {"method": "r²SCAN", "program": "dft", "energy_above_hull_meV_per_atom": 109, "magnetic_order": "antiferromagnetic", "kind_of_order_is_decided_in_this_method": false}, "notes_on_the_results": {"notes": ["The plasma frequency is 1.81 eV in the ab plane and 4.08 along c, with a root mean square of 2.78. On their own k-mesh, these sums have 0.97 states per eV and atom at the Fermi level.", "The resistivity times λ is 29.4 × 10⁻¹⁶ Ω m² in the ab plane and 7.98 along c, with a harmonic mean of 15.5.", "The remaining notes are on the crystal's structure and ground state.", "The magnetic order is undecided, since the lowest states are too close to rank with confidence. DFT often gives a metal weak moments that the real one lacks, so this one's may not be real."]}, "run_times": {"this_property": ["r²SCAN single point with band energies, 9 runs (18 atoms, 392 k-points, spin-polarised): from 73 s (bands at 80 k-points) to 2.7 min (bands at 320 k-points) on 16 vCPUs (AMD EPYC), summing to 18 min.", "BoltzTraP2, band interpolation and Boltzmann transport, 4 runs (18 atoms, 30 bands): from 6 s (80 irreducible k-points) to 14 s (1,001 irreducible k-points) on 4 vCPUs (AMD EPYC), summing to 33 s.", "Together these used 4.8 vCPU-hours."]}}